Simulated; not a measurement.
{"formula": "BaRhGe2", "space_group": "Cmcm", "property": "Bader charges", "method": {"name": "r²SCAN, with Bader's analysis of the density", "program": "our DFT code", "known_error": "In our tests on over 100 crystals, our DFT code's and VASP's mean charges of an element differed by 0.01 e in the median, and by about 0.3 e at most, in perchlorates, where our DFT code's match a calculation with all the electrons."}, "notes": ["Sites are numbered by element in the order of the structure's list, and are given only where an element's atoms differ by 0.05 e or more.", "A Bader charge is not an oxidation state: in a salt it's usually smaller, and in an alloy it also counts how the atoms share the space.", "Our own script averages the atoms' charges, and gives any maximum of the density on a bond between two like atoms of a non-metal or metalloid to those atoms.", "Electrons between the atoms, as in an electride, count as an atom's unless the density has a maximum there."], "values": {"mean_charges_e": {"Ba": 1.24, "Rh": -0.75, "Ge": -0.25}, "charges_of_unlike_sites_e": {"Ge1": -0.55, "Ge2": 0.06}, "mean_basin_volumes_Å3": {"Ba": 25.3, "Rh": 21.7, "Ge": 22.2}}, "structure": {"cell": {"a": 4.733, "b": 17.793, "c": 4.337}, "sites": [["Ba", "4c", 0, 0.1055, 0.25], ["Rh", "4c", 0, 0.3161, 0.25], ["Ge", "4c", 0, 0.4574, 0.25], ["Ge", "4c", 0, 0.7513, 0.25]], "relaxed_in": "r²SCAN", "starting_structure": "a guess, made by putting other elements into a known structure and scaling its cell"}, "ground_state": {"method": "r²SCAN", "program": "our DFT code", "energy_above_hull_meV_per_atom": 114, "magnetic_order": "none"}, "run_times": {"this_property": ["Our DFT code, r²SCAN single point with Bader charges (8 atoms, 512 k-points): 36 s on 4 vCPUs (AMD EPYC)."]}}